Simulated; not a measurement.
{"formula": "PdAl4Ge", "space_group": "I4_1/amd", "property": "plasma frequency and Fermi velocity", "method": {"name": "r²SCAN", "program": "The DFT code and BoltzTraP2 26.3.1", "known_error": "In our tests on 28 metals, its plasma frequencies missed the measured ones by 13% in the median and were mostly too high, most of all in the magnets Fe and FeSn, at 1.7 and 2.6 times the measured."}, "notes": ["BoltzTraP2 interpolated the bands from 1590 irreducible k-points. The sums over the Fermi surface are at 300 K, without spin–orbit coupling. The plasma frequency is Drude's, unscreened. All electrons are taken to have one mean free path λ, which isn't calculated. Correlations that make electrons heavier are left out."], "values": {"plasma_frequency_eV": 3.92, "rms_fermi_velocity_1e5_m_per_s": 6.97, "resistivity_times_mean_free_path_1e-16_ohm_m2": 23.9, "lowest_plasma_frequency_eV": 3.86, "highest_plasma_frequency_eV": 3.96, "resistivity_times_mean_free_path_along_best_axis_1e-16_ohm_m2": 23.3, "resistivity_times_mean_free_path_along_worst_axis_1e-16_ohm_m2": 25.1}, "structure": {"origin_choice": 2, "cell": {"a": 6.009, "c": 11.843}, "sites": [["Pd", "4a", 0, 0.75, 0.125], ["Al", "16f", 0.2332, 0, 0], ["Ge", "4b", 0, 0.25, 0.375]], "relaxed_in": "r²SCAN", "starting_structure": "a guess, made by putting other elements into another crystal's structure, and relaxing or resizing it with learned potentials"}, "ground_state": {"method": "r²SCAN", "program": "dft", "energy_above_hull_meV_per_atom": 3, "magnetic_order": "none"}, "notes_on_the_results": {"notes": ["The plasma frequency is 3.96 eV in the ab plane and 3.86 along c, with a root mean square of 3.92. On their own k-mesh, these sums have 0.22 states per eV and atom at the Fermi level.", "The resistivity times λ is 23.3 × 10⁻¹⁶ Ω m² in the ab plane and 25.1 along c, with a harmonic mean of 23.9."]}, "run_times": {"this_property": ["r²SCAN single point with band energies (12 atoms, 200 k-points, bands at 46 k-points): 16 s on 4 vCPUs (AMD EPYC).", "r²SCAN single point with band energies, 8 runs (12 atoms, 200 k-points): from 6 s (bands at 100 k-points) to 28 s (bands at 1,590 k-points) on 16 vCPUs (AMD EPYC), summing to 1.9 min.", "BoltzTraP2, band interpolation and Boltzmann transport, 5 runs (12 atoms, 7 bands): from 6 s (46 irreducible k-points) to 23 s (1,590 irreducible k-points) on 4 vCPUs (AMD EPYC), summing to 58 s.", "Together these used 36 vCPU-minutes."]}}